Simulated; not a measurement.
{"formula": "Mg5Ag2In4", "space_group": "Pbam", "property": "orbital make-up of the electronic states", "method": {"name": "r²SCAN, with Löwdin's projections of the states", "program": "our DFT code", "known_error": "In our tests on 61 crystals, our DFT code and VASP agreed within 0.05 eV on a centre and 1 point on a share nine times in ten, but another choice of orbitals often changes a share by 10 to 60% of itself, and typically moves a centre by 0.1 eV, or by 0.3 for an early metal's d and 0.7 for a metal's p."}, "notes": ["Our DFT code projects the states on free atoms' orbitals, made orthogonal by Löwdin's method, and our own script averages over energy, so counts and shares are approximate.", "A shell's centre is the mean energy of the middle 80% of its filled states, over all its element's atoms, and its marks are the means around their 10% and 90% points. Its count includes its share of the bonds, so a formally empty shell has one too.", "Energies are from the Fermi level, and states are counted down to −12 eV, or −17 for In 5s and In 5p. A shell may have gaps between its marks, so its centre is a mean and needn't be a level. Weight in a distant band can pull a mark far out, and the centre too.", "Densities of states are of both spins, and are converged to about 5%, except beside narrow peaks and in dips. Those at the Fermi level are averaged over about 0.1 eV, so beside a steep edge they take in its tail.", "The rest of the states lies in shells that aren't named, such as most elements' outer s, or in no orbital, as between the atoms. Most metals' empty p shells aren't projected on, so their neighbours' counts and shares take in part of that weight.", "These states are calculated without spin–orbit coupling, which would split In 5p."], "values": {"filled_shells": {"Ag 4d": {"electrons_per_atom": 9.8, "centre_eV": -5.66, "lower_mark_eV": -6.1, "upper_mark_eV": -5.0}, "In 5s": {"electrons_per_atom": 1.5, "centre_eV": -5.47, "lower_mark_eV": -8.3, "upper_mark_eV": -1.4}, "In 5p": {"electrons_per_atom": 2.9, "centre_eV": -2.97, "lower_mark_eV": -6.6, "upper_mark_eV": -0.6}}, "states_at_the_fermi_level_per_eV_per_atom": 0.34, "mean_states_per_eV_per_atom_in_ranges_from_the_fermi_level": {"−1.5 to 0 eV": 0.33, "−0.3 to 0 eV": 0.34, "0 to 0.3 eV": 0.33, "0 to 1.5 eV": 0.34}, "shares_at_the_fermi_level_percent": {"In 5p": 52, "In 5s": 11, "Ag 4d": 2, "the rest": 35}, "states_at_the_fermi_level_per_eV_per_atom_of_its_element": {"Ag 4d": 0.036, "In 5s": 0.1, "In 5p": 0.48}}, "structure": {"cell": {"a": 7.85, "b": 17.66, "c": 3.372}, "sites": [["Mg", "2a", 0, 0, 0], ["Mg", "4g", 0.1299, 0.4247, 0], ["Mg", "4g", 0.2353, 0.2177, 0], ["Ag", "4h", 0.0255, 0.3058, 0.5], ["In", "4h", 0.083, 0.8513, 0.5], ["In", "4h", 0.2063, 0.5669, 0.5]], "relaxed_in": "r²SCAN", "starting_structure": "a guess, made by putting other elements into another crystal's structure, and relaxing or resizing it with learned potentials"}, "ground_state": {"method": "r²SCAN", "program": "our DFT code", "energy_above_hull_meV_per_atom": 6, "magnetic_order": "none"}, "notes_on_the_results": {"notes": ["Within 1.5 eV of the Fermi level the density of states, per eV and atom and averaged over about 0.1 eV, is highest (0.42) at the upper end of that range. Within 1.5 eV of the Fermi level it is lowest (0.31) at −1.15 eV."]}, "run_times": {"this_property": ["Our DFT code, r²SCAN single point with density of states (22 atoms, 165 k-points, 684-point k-mesh for the density of states): 1.8 min on 16 vCPUs (Intel Xeon)."]}}